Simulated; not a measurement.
{"formula": "KBa2Br5", "space_group": "Immm", "property": "effective masses", "method": {"name": "r²SCAN+rVV10 without spin–orbit coupling or phonons, as the bare bands' conductivity masses, averaged over each edge's carriers at 300 K", "program": "The DFT code and BoltzTraP2 26.3.1", "known_error": "We have no test on bands as narrow as its holes', whose masses depend strongly on the functional, and whose real carriers often hop as small polarons, while in our tests the electrons' masses of 12 semiconductors were 8% off HSE06's."}, "notes": ["A carrier's mass is the harmonic mean over directions.", "The distance to the next band is the least at one k-point, among the states within 0.1 eV of the edge.", "A density-of-states mass gives the effective density of states at 300 K, and can lie under the conductivity mass where a band isn't parabolic.", "The remaining notes are on the crystal's structure and ground state.", "The gap of a halide in r²SCAN+rVV10 is typically 25 to 35% too narrow, by our tests."], "structure": {"cell": {"a": 4.698, "b": 7.975, "c": 16.346}, "sites": [["K", "2a", 0, 0, 0], ["Ba", "4j", 0.5, 0, 0.3125], ["Br", "2d", 0.5, 0, 0.5], ["Br", "8l", 0, 0.2705, 0.3534]], "relaxed_in": "r²SCAN+rVV10", "starting_structure": "a guess, made by putting other elements into a known structure and scaling its cell"}, "values": {"electron_mass_mₑ": 0.41, "electron_masses_by_direction_mₑ": {"along a": 0.35, "along b": 0.4, "along c": 0.52}, "electron_density_of_states_mass_mₑ": 0.41, "effective_density_of_conduction_states_at_300_K_per_cm3": 6.6e+18, "conduction_bottom_at": "Γ", "distance_to_the_next_conduction_band_eV": 0.27, "hole_mass_mₑ": 13, "hole_masses_by_direction_mₑ": {"along a": 6.8, "along b": 18, "along c": 26}, "hole_density_of_states_mass_mₑ": 11, "effective_density_of_valence_states_at_300_K_per_cm3": 9.2e+20, "valence_top_at": "Γ", "distance_to_the_next_valence_band_eV": 0.13}, "ground_state": {"method": "r²SCAN+rVV10", "program": "dft", "energy_above_hull_meV_per_atom": 112, "magnetic_order": "none"}, "run_times": {"this_property": ["r²SCAN+rVV10 single point with band energies, 2 runs (8 atoms, 45 k-points): 9 s (bands at 1 k-point) and 18 s (bands at 40 k-points) on 4 vCPUs (Intel Xeon).", "r²SCAN+rVV10 single point with band energies, 4 runs (8 atoms, 45 k-points): from 6 s (bands at 67 k-points) to 14 s (bands at 320 k-points) on 16 vCPUs (Intel Xeon), summing to 37 s.", "BoltzTraP2, band interpolation and Boltzmann transport (8 atoms, 5 bands, 218 irreducible k-points): 3 s on 4 vCPUs (AMD EPYC).", "Together these used 12 vCPU-minutes."]}}